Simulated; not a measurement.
{"formula": "LiSr2RuN4", "space_group": "P2_1/m", "property": "magnetic ground state among collinear orders", "method": {"name": "r²SCAN", "program": "dft", "known_error": "On insulators without a U in our tests, it told rightly whether a magnet has a net moment or is an antiferromagnet in 124 of 135, missed measured ordered moments by 0.4 μB on average, and gave an order to 9 of 22 that really have none. Its competing phases and elements may have used any of our builds. Put on one zero, their energies agreed within 0.13 meV per atom in nine of ten, but about one magnetic run in fifty ended in another state."}, "notes": ["The moments are spins alone, and a site's is that within a sphere whose radius is about 0.4 of its atom's shortest bond.", "A label such as N2 counts that element's sites, in the structure's order."], "caution": "Some of these results are doubtful; see the notes after them.", "values": {"magnetic_order": "antiferromagnetic", "kind_of_order_is_decided_in_this_method": true, "net_moment_μB_per_formula_unit": 0.0, "site_moments_μB": {"Ru": [0.32, -0.32], "N2": [0.04, -0.04], "N3": [0.07, -0.07]}, "list_of_orders": [{"order": "the ground state's order (spins opposed in none of the Ru–Ru pairs at 4.72 Å, all at 5.13 Å, all at 5.24 Å and none at 6.88 Å)", "energy_meV_per_magnetic_atom": -24}, {"order": "spins opposed in none of the Ru–Ru pairs at 4.72 Å, none at 5.13 Å, all at 5.24 Å and all at 6.88 Å", "energy_meV_per_magnetic_atom": -14.1}, {"order": "spins opposed in all of the Ru–Ru pairs at 4.72 Å, all at 5.13 Å, all at 5.24 Å and none at 6.88 Å", "energy_meV_per_magnetic_atom": -7.5}, {"order": "spins opposed in half of the Ru–Ru pairs at 4.72 Å, half at 5.13 Å, half at 5.24 Å and all at 6.88 Å", "energy_meV_per_magnetic_atom": -3.0}, {"order": "parallel spins", "energy_meV_per_magnetic_atom": 0}]}, "structure": {"cell": {"a": 6.137, "b": 5.777, "c": 6.878, "beta": 106.54}, "sites": [["Li", "2e", 0.1925, 0.25, 0.3107], ["Sr", "2e", 0.725, 0.25, 0.4316], ["Sr", "2e", 0.7637, 0.25, 0.9415], ["Ru", "2e", 0.2226, 0.25, 0.8009], ["N", "2e", 0.3813, 0.25, 0.0646], ["N", "2e", 0.3954, 0.25, 0.6247], ["N", "4f", 0.0297, 0.0055, 0.7491]], "relaxed_in": "r²SCAN", "starting_structure": "a guess, made by putting other elements into another crystal's structure, and relaxing or resizing it with learned potentials"}, "ground_state": {"method": "r²SCAN", "program": "dft", "energy_above_hull_meV_per_atom": 0}, "notes_on_the_results": {"notes": ["By their coarse meshes of k-points, the list's energies can be several meV off.", "Spins are parallel out to 4.70 Å, and opposed in all of the Ru–Ru pairs at 5.15 Å and in all at 5.25 Å. The spins form (100) layers 2.6 to 3.3 Å apart, two up and two down.", "This is the lowest state found from 13 collinear starts. The list's distances and energies, per Ru, are from rougher runs with fewer k-points, on the structure relaxed from parallel spins. With the two compared states relaxed and with the full k-points, this state lies 26 meV per Ru below parallel spins. The list leaves out further states, from −2.3 up.", "Calculated moments can open a gap as narrow as this crystal's in one that is really a metal, as r²SCAN's do in TaSe₂, though a real gap may also be wider.", "The ground state leaves out spin–orbit coupling, which is strong on Ru, and can change or remove the moments, and with them the order and any gap."]}}